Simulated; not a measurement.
{"material": "amorphous Si₅₃Mg₄₇ oxide", "family": "silicate, aluminate and oxynitride glasses", "design": {"Al": 0, "Mg": 47, "Sr": 0, "La": 0, "Y": 0, "Sc": 0, "Ta": 0, "Ti": 0, "nitrogen": 0}, "nominal_atomic_percent": {"Si": 20.95, "Mg": 18.58, "O": 60.47}, "method": "One small cell of this glass, which a learned potential quenched from the melt. r²SCAN in the DFT code relaxed the atoms without spin, in a cell whose volume the potential had set, and HSE06 was run on the result. A gap lies between a cell's highest filled and lowest empty levels at Γ, so tail and defect states count. The formation energy is from the elements' crystals and O₂ and N₂ molecules, with no correction. The quench is many orders of magnitude faster than any real melt's, and the glass has no hydrogen or pores, so a deposited film may be denser or lighter. This composition may crystallise or unmix when it is really melted.", "check_against_measurements": "None of these values has been checked against measurements.", "atoms_in_the_cell": {"Mg": 15, "O": 49, "Si": 17}, "shows_crystalline_order": false, "formation_energy_ev_per_atom": -2.921, "r2scan_gap_ev": 4.09, "hse06_gap_ev": 5.209, "relaxation": {"converged": true, "steps": 4, "energy_change_ev": -0.084, "largest_force_left_ev_per_angstrom": 0.056}, "structure_from_the_learned_potential": {"cubic_cell_side_angstrom": 10.147, "positions_angstrom": {"Mg": [[0.85, 7.177, 5.554], [1.835, 9.844, 8.286], [4.8, 1.569, 9.955], [3.905, 6.94, 6.281], [2.305, 1.884, 5.512], [7.413, 4.727, 4.255], [7.674, 0.671, 7.163], [9.413, 3.464, 1.724], [5.402, 2.908, 6.952], [8.701, 7.798, 8.078], [7.98, 3.112, 8.812], [9.156, 5.624, 9.838], [2.747, 6.342, 3.41], [1.756, 1.352, 2.562], [0.105, 6.762, 2.452]], "O": [[2.069, 7.11, 7.238], [6.123, 1.073, 5.98], [9.734, 4.062, 8.613], [4.611, 9.098, 5.393], [0.452, 4.966, 1.133], [0.118, 7.11, 9.059], [5.4, 3.234, 1.022], [6.074, 7.885, 2.113], [2.506, 7.92, 4.731], [5.912, 10.047, 0.608], [2.989, 0.9, 9.179], [8.513, 6.755, 1.497], [7.898, 3.976, 0.531], [2.375, 8.323, 9.601], [2.698, 0.458, 4.044], [7.372, 9.192, 5.126], [1.323, 2.867, 3.994], [1.537, 2.514, 7.436], [0.203, 0.319, 9.126], [0.968, 5.644, 4.071], [2.298, 10.065, 6.431], [2.346, 5.725, 9.525], [1.932, 7.259, 1.873], [8.523, 10.099, 0.763], [6.92, 1.488, 9.135], [6.074, 4.105, 5.377], [5.737, 5.579, 10.049], [6.527, 5.264, 2.365], [6.528, 4.083, 8.053], [3.408, 1.853, 1.603], [7.532, 6.789, 4.047], [0.089, 1.778, 1.428], [1.168, 9.723, 1.365], [3.741, 3.143, 5.82], [9.093, 4.025, 3.596], [3.063, 4.591, 1.676], [7.573, 9.315, 8.508], [9.709, 8.159, 3.83], [5.23, 6.442, 7.529], [4.602, 3.466, 3.404], [5.714, 0.04, 3.313], [4.157, 2.908, 8.502], [3.953, 5.651, 4.754], [7.716, 6.302, 8.648], [1.904, 3.231, 9.893], [8.951, 2.128, 7.153], [3.778, 9.096, 1.671], [0.132, 4.142, 6.001], [9.128, 7.543, 6.204]], "Si": [[8.458, 7.991, 4.805], [5.927, 9.995, 4.944], [2.967, 9.433, 5.096], [6.406, 4.511, 0.881], [10.146, 3.201, 7.332], [5.344, 9.324, 1.98], [7.203, 6.794, 2.394], [0.386, 4.128, 4.388], [2.651, 2.412, 8.709], [1.693, 7.001, 8.803], [4.02, 3.258, 1.959], [1.905, 4.65, 0.481], [2.342, 8.594, 1.1], [7.307, 0.056, 9.832], [10.101, 0.433, 0.542], [4.541, 4.147, 4.86], [6.256, 5.644, 8.435]]}}, "structure_relaxed_by_dft": {"cubic_cell_side_angstrom": 10.147, "positions_angstrom": {"Mg": [[0.842, 7.186, 5.542], [1.866, 9.853, 8.277], [4.796, 1.599, 9.942], [3.895, 6.914, 6.285], [2.301, 1.878, 5.504], [7.416, 4.704, 4.285], [7.65, 0.703, 7.16], [9.415, 3.451, 1.719], [5.374, 2.965, 6.98], [8.688, 7.794, 8.099], [7.985, 3.13, 8.811], [9.158, 5.631, 9.851], [2.754, 6.319, 3.41], [1.78, 1.347, 2.553], [0.097, 6.759, 2.467]], "O": [[2.06, 7.129, 7.24], [6.125, 1.086, 5.958], [9.729, 4.086, 8.616], [4.61, 9.109, 5.369], [0.445, 4.961, 1.13], [0.121, 7.122, 9.08], [5.405, 3.244, 1.033], [6.102, 7.896, 2.146], [2.512, 7.907, 4.733], [5.909, 10.032, 0.591], [3.037, 0.92, 9.115], [8.514, 6.749, 1.516], [7.897, 3.988, 0.535], [2.391, 8.316, 9.601], [2.709, 0.463, 4.028], [7.37, 9.19, 5.093], [1.312, 2.862, 3.996], [1.533, 2.508, 7.439], [0.235, 0.284, 9.132], [0.96, 5.643, 4.072], [2.28, 10.048, 6.404], [2.353, 5.711, 9.51], [1.93, 7.247, 1.885], [8.526, 10.109, 0.755], [6.898, 1.503, 9.144], [6.045, 4.094, 5.374], [5.734, 5.589, 10.055], [6.524, 5.257, 2.385], [6.552, 4.112, 8.041], [3.415, 1.842, 1.544], [7.556, 6.76, 4.065], [0.109, 1.763, 1.426], [1.187, 9.706, 1.374], [3.73, 3.133, 5.839], [9.095, 4.03, 3.588], [3.038, 4.561, 1.678], [7.588, 9.345, 8.493], [9.726, 8.148, 3.844], [5.24, 6.455, 7.521], [4.542, 3.413, 3.411], [5.703, 0.066, 3.295], [4.148, 2.993, 8.534], [3.95, 5.63, 4.746], [7.715, 6.312, 8.683], [1.882, 3.21, 9.898], [8.955, 2.125, 7.189], [3.792, 9.057, 1.677], [0.104, 4.144, 5.999], [9.12, 7.566, 6.218]], "Si": [[8.464, 7.991, 4.806], [5.924, 10.005, 4.929], [2.965, 9.427, 5.074], [6.403, 4.523, 0.885], [0.001, 3.21, 7.345], [5.358, 9.322, 1.972], [7.213, 6.774, 2.418], [0.382, 4.124, 4.39], [2.657, 2.437, 8.702], [1.693, 6.996, 8.804], [4.015, 3.24, 1.943], [1.894, 4.64, 0.47], [2.347, 8.574, 1.098], [7.313, 0.071, 9.823], [10.119, 0.412, 0.54], [4.521, 4.123, 4.856], [6.255, 5.663, 8.441]]}}, "run_times": ["a learned potential's quench at 7 K/ps in LAMMPS, 4 melts to a run, 4 runs (400 to 402 atoms): 4,731 to 4,855 s each on 4 vCPUs (AMD EPYC).", "a learned potential's quench of 6 small cells in LAMMPS (81 atoms): 302 s on 4 vCPUs (AMD EPYC).", "r²SCAN relaxation, 6 runs (81 atoms): 20 to 40 s each on 16 vCPUs (AMD EPYC, Intel Xeon).", "r²SCAN single point, 6 runs (81 atoms): 5 to 10 s each on 16 vCPUs (AMD EPYC, Intel Xeon).", "HSE06 single point, 6 runs (81 atoms): 14 to 34 s each on 16 vCPUs (AMD EPYC, Intel Xeon)."]}